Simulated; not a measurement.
{"series": "Co in place of Cu at the dislocations of Cu", "what_changes": "the dislocation", "about": "These values are gathered from the members' own records, and the series may have further members that aren't given here. A pair of members is compared in the methods that have both. The methods disagree on it if two put it in opposite orders, each by more than any stated margin, and it's otherwise too close to tell if one is within that margin. Signs are counted likewise. A percentage is null where the mean size is within the margin. Agreement between methods doesn't show that they're right.", "quantities": [{"quantity": "the binding energy at the best place found, in eV (positive for attraction)", "methods_and_checks": ["Plane-wave PAW DFT, on periodic arrays of dislocations 1 to 4 nm apart. PBEsol relaxed the structures, or RPBE those of Fe, Co and Ni, and the other methods are single points. This kind of calculation narrowly missed its check against measurements. r²SCAN gave 9 of 13 bindings within a factor of 1.5 (median error 18%), while H in Al, N in Fe, O in Ta and Ag in Al were 36 to 70% too weak. Differences between like cases had 13 of 16 signs right, but a median error of 53%, where 50% was allowed. That covers only the hosts Al, Fe, Ni, Cu, Ag, Ta and W."], "members": [{"member": "1/2⟨110⟩ 60° dislocation", "note": "Its record lists doubts.", "PBEsol": 0.02, "r²SCAN": 0.01, "RPBE": 0.03}, {"member": "1/2⟨110⟩ edge dislocation", "note": "Its record lists doubts.", "PBEsol": 0.0, "r²SCAN": -0.1, "RPBE": -0.04}], "agreement": {"margin": 0.03, "all methods": {"on_each_member's_sign": {"agree": 0, "disagree": 0, "too_close_to_tell": 2}, "on_each_pair's_order": {"agree": 0, "disagree": 0, "too_close_to_tell": 1}}, "r²SCAN against PBEsol": {"on_each_member's_sign": {"agree": 0, "disagree": 0, "too_close_to_tell": 2}, "on_each_pair's_order": {"agree": 0, "disagree": 0, "too_close_to_tell": 1}, "mean_difference": -0.055, "mean_absolute_difference_as_percent_of_the_mean_size": null, "mean_absolute_difference_in_changes_between_members_as_percent_of_their_mean_size": null}, "RPBE against PBEsol": {"on_each_member's_sign": {"agree": 0, "disagree": 0, "too_close_to_tell": 2}, "on_each_pair's_order": {"agree": 0, "disagree": 0, "too_close_to_tell": 1}, "mean_difference": -0.015, "mean_absolute_difference_as_percent_of_the_mean_size": null, "mean_absolute_difference_in_changes_between_members_as_percent_of_their_mean_size": null}}}]}